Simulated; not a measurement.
{"formula": "Ti5NbAl6", "space_group": "Immm", "property": "plasma frequency and Fermi velocity", "method": {"name": "r²SCAN", "program": "The DFT code and BoltzTraP2 26.3.1", "known_error": "In our tests on 28 metals, its plasma frequencies missed the measured ones by 13% in the median and were mostly too high, most of all in the magnets Fe and FeSn, at 1.7 and 2.6 times the measured."}, "notes": ["BoltzTraP2 interpolated the bands from 3449 irreducible k-points. The sums over the Fermi surface are at 300 K, without spin–orbit coupling. The plasma frequency is Drude's, unscreened. All electrons are taken to have one mean free path λ, which isn't calculated. Correlations that make electrons heavier are left out.", "These are the figures of the magnetic order that is given, and can change much with that order."], "caution": "The crystal's structure or ground state is in some doubt; see the notes after the results.", "structure": {"cell": {"a": 3.974, "b": 8.185, "c": 11.936}, "sites": [["Ti", "2a", 0, 0, 0], ["Ti", "4i", 0, 0, 0.3334], ["Ti", "4j", 0.5, 0, 0.1669], ["Nb", "2d", 0.5, 0, 0.5], ["Al", "4h", 0, 0.2514, 0.5], ["Al", "8l", 0, 0.2493, 0.1675]], "relaxed_in": "r²SCAN", "starting_structure": "a guess, made by putting other elements into another crystal's structure, and relaxing or resizing it with learned potentials"}, "values": {"plasma_frequency_eV": 3.19, "rms_fermi_velocity_1e5_m_per_s": 3.36, "resistivity_times_mean_free_path_1e-16_ohm_m2": 18.1, "lowest_plasma_frequency_eV": 3.04, "highest_plasma_frequency_eV": 3.41, "resistivity_times_mean_free_path_along_best_axis_1e-16_ohm_m2": 14.8, "resistivity_times_mean_free_path_along_worst_axis_1e-16_ohm_m2": 23.6, "spin_polarisation_of_current_percent": -6}, "ground_state": {"method": "r²SCAN", "program": "dft", "energy_above_hull_meV_per_atom": 0, "magnetic_order": "ferrimagnetic", "kind_of_order_is_decided_in_this_method": false}, "notes_on_the_results": {"notes": ["The plasma frequency is 3.41 eV along a, 3.10 along c and 3.04 along b, with a root mean square of 3.19.", "The resistivity times λ is 14.8 × 10⁻¹⁶ Ω m² along a, 17.9 along c and 23.6 along b, with a harmonic mean of 18.1.", "The mean plasma frequency is 2.18 eV for the majority spin and 2.33 eV for the minority spin, which add in squares. In these sums the two spins have 0.22 and 0.34 states per eV and atom, with root-mean-square velocities of 3.68 and 3.14 × 10⁵ m/s. With one relaxation time, the current's spin polarisation is 6%, in favour of the minority spin.", "The remaining notes are on the crystal's structure and ground state.", "The magnetic order is undecided, since the lowest states are too close to rank with confidence. Only some starts reach its moments, and DFT often gives such a metal moments that the real one lacks, so this one's may not be real."]}, "run_times": {"this_property": ["r²SCAN single point with band energies, 13 runs (12 atoms, 432 k-points, spin-polarised): from 20 s (bands at 76 k-points) to 61 s (bands at 862 k-points) on 16 vCPUs (AMD EPYC), summing to 8.9 min.", "BoltzTraP2, band interpolation and Boltzmann transport, 4 runs (12 atoms, 16 bands): from 5 s (76 irreducible k-points) to 12 s (1,258 irreducible k-points) on 4 vCPUs (AMD EPYC), summing to 29 s.", "BoltzTraP2, band interpolation and Boltzmann transport (12 atoms, 16 bands, 3,449 irreducible k-points): 45 s on 32 vCPUs (Intel Xeon).", "Together these used 2.8 vCPU-hours."]}}